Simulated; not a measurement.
{"formula": "FrMnP", "space_group": "P4/nmm", "property": "band gap", "method": {"name": "HSE06, without phonons or spin–orbit coupling, but for the values that name the coupling", "program": "dft", "known_error": "In our tests on 44 magnetic insulators of 3d metals, HSE06 missed the measured gap, mostly an edge of absorption, by 0.7 eV on average, and was usually too wide."}, "notes": ["Whether the gap is direct is judged in the zone of the magnetic cell, which is twice as large as the crystal's primitive cell and folds its bands.", "That is with the moments along c, and is only an estimate, since a magnet's band edges may be other states in the two methods.", "The remaining notes are on the crystal's structure and ground state.", "Nearly all the compounds of Fr from which the hull is built are copies of like elements' compounds, so a missing competing phase is likelier than usual.", "r²SCAN+rVV10 can choose the wrong magnetic order, or give one to a crystal that really has none."], "caution": "The crystal's structure or ground state is in some doubt; see the notes after the results.", "structure": {"origin_choice": 2, "cell": {"a": 4.217, "c": 9.441}, "sites": [["Fr", "2c", 0.25, 0.25, 0.3386], ["Mn", "2a", 0.75, 0.25, 0], ["P", "2c", 0.25, 0.25, 0.8616]], "relaxed_in": "r²SCAN+rVV10", "starting_structure": "a guess, made by putting other elements into another crystal's structure, with its cell estimated from like compounds, by learned potentials and a fit to DFT's volumes"}, "values": {"band_gap_eV": 1.24, "gap_type": "direct", "least_direct_gap_eV": 1.24, "band_gap_with_spin_orbit_eV": 1.24}, "ground_state": {"method": "r²SCAN+rVV10", "program": "dft", "energy_above_hull_meV_per_atom": 0, "band_gap_eV": 0.83, "band_gap_with_spin_orbit_eV": 0.83, "magnetic_order": "antiferromagnetic"}, "notes_on_the_results": {"notes": ["Spin–orbit coupling doesn't change the gap in r²SCAN+rVV10 on this structure, and so is taken not to change HSE06's.", "The remaining notes are on the crystal's structure and ground state.", "The crystal's relaxation moved far from the starting structure."]}, "run_times": {"this_property": ["HSE06 single point with band energies (12 atoms, 36 k-points, bands at 6 k-points, spin-polarised): 24 s on 32 vCPUs (Intel Xeon).", "HSE06 single point (12 atoms, 36 k-points, spin-polarised): 22 s on 16 vCPUs (Intel Xeon).", "Together these used 19 vCPU-minutes."]}}